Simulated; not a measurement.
{"material": "R-3m YOF(0001) on P6₃/mmc WSe₂(0001)", "family": "junctions of semiconductors and insulators", "design": {"substrate": "WSe2", "film": "YOF", "fit": 1}, "method": "One abrupt interface between two stoichiometric slabs in vacuum, at 0 K, with the film strained to the substrate. Indices are on the axes of each space group's standard setting. Each crystal was relaxed beforehand in r²SCAN+rVV10 in VASP. The learned potential PET-MAD ranked its faces and endings, and with D3 chose the arrangement, and but for magnetic metals and some other magnets set the film's thinning and inner displacements and each slab's far face, which DFT holds as they are. r²SCAN+rVV10 in our DFT code (PAW, 480 eV, dipole correction) relaxed up to 6 Å on each side of the interface, and the same atoms of each slab alone, for up to three pairs of endings. The values are those of the pair with the highest work of separation less the cost of its two cuts, which is the potential's less what the bare slabs gain in DFT. Band edges are those of the unstrained bulk crystals in HSE06, plus any spin–orbit shift from r²SCAN in VASP, lined up by the atoms' potentials in each slab's middle, and followed to the interface along any field there.", "check_against_measurements": {"summary": "The valence offsets were compared with published measurements on 103 pairs, whatever face was measured, and the conduction offsets on 40, many of them derived from measured gaps. They were 0.91 and 0.93 eV off (root mean square). Half of the valence offsets were within 0.38 eV, but 19 missed by over 1 eV, and the worst by 3.9 eV. Sorted afterwards, those with a face that is said to be made neutral by a partly filled plane, or with a warning of a field, did no better than predicting no change, and those with a gap of over 6 eV were about 1.2 eV off. The work and the dipole are unchecked. About a fifth of the library was added after this comparison: most of its magnets, ordered alloys and semimetals, every crystal of over 24 atoms, and those with Pr, Nd or a noble gas.", "properties": {"valence offset": {"bar": "missed, with a mean error in a change of 0.92 eV, against a bar of 0.35 and 1.76 for predicting no change", "least_change_taken_as_resolved": "0.95 eV"}, "conduction offset": {"bar": "missed, with a mean error in a change of 0.70 eV, against a bar of 0.35 and 1.42 for predicting no change", "least_change_taken_as_resolved": "0.95 eV"}}}, "known_limit": "Our DFT code often warns that a k-mesh, which is shifted off Γ, lacks the crystal's symmetry. For 107 bulk crystals with that warning, the HSE06 gaps were within 0.1 eV of VASP's. Its effect on the slabs is untested.", "warnings": ["Nothing tests how far the two crystals would react in time, or whether this interface could be grown. Other faces, endings or oxygen contents can give very different values."], "substrate": {"formula": "WSe2", "space_group": "P6_3/mmc", "lattice_lengths_A": [3.299, 3.299, 13.083], "face": "(0001)", "cells_in_the_ending": 1, "outer_planes_before_relaxing": "Se, W at 1.7 Å", "on_the_relaxed_bare_face": "each element's outermost atom lies at a depth of 0.0 Å for Se and 1.7 Å for W", "hse06_gap_eV": 1.42, "r2scan_rvv10_gap_without_spin_orbit_coupling_eV": 1.12, "spin_orbit_coupling_included": true, "bare_ionisation_energy_eV": 5.12, "bare_electron_affinity_eV": 3.7}, "film": {"formula": "YOF", "space_group": "R-3m", "lattice_lengths_A": [3.786, 3.786, 18.832], "face": "(0001)", "cells_in_the_ending": 1, "outer_planes_before_relaxing": "F, Y at 1.0 Å, O at 1.6 Å", "on_the_relaxed_bare_face": "each element's outermost atom lies at a depth of 0.0 Å for F, 1.0 Å for Y and 1.6 Å for O", "note": "The lattice lengths are the unstrained crystal's, and the bare levels the strained film's.", "hse06_gap_eV": 6.66, "r2scan_rvv10_gap_without_spin_orbit_coupling_eV": 5.47, "spin_orbit_coupling_included": true, "bare_ionisation_energy_eV": 7.51, "bare_electron_affinity_eV": 0.85}, "fit": "3 cells of YOF(0001) on 4 of WSe₂(0001), with [1-100] along [11-20], in 37.7 Å² and 102 atoms; the film is strained by +0.6% and +0.6% in the plane and −0.5% along its normal", "values": {"valence_offset_eV": -2.43, "conduction_offset_eV": 2.82, "work_of_separation_J_per_m2": 0.28, "shortest_distance_across_A": 3.1, "interface_dipole_eV": -0.04, "alignment": "straddling (type I), with the lower conduction edge in WSe₂ and the higher valence edge in WSe₂"}, "standard_errors": {}, "definitions": {"valence_offset_eV": "The film's valence edge less the substrate's.", "conduction_offset_eV": "The film's conduction edge less the substrate's.", "work_of_separation_J_per_m2": "The energy to part the interface into two relaxed slabs, with the film still strained.", "shortest_distance_across_A": "The shortest distance between an atom of the substrate and one of the film.", "interface_dipole_eV": "How far joining raises the film's levels against the substrate's, from where a common vacuum level puts them."}, "search": ["the learned potential PET-MAD, with D3's dispersion, relaxed 32 placings, and has a work of separation of 0.29 J/m² for this one", "WSe₂ ends, before relaxing and in one cell of its face, in Se, W at 1.7 Å", "YOF ends, before relaxing and in one cell of its face, in F, Y at 1.0 Å, O at 1.6 Å"], "other_endings": [], "bonding": "shortest distance across 3.10 Å (F–Se, the film's atom first); contacts within 1.17 times their covalent radii and 0.7 Å of both atoms' shortest: none", "structure": {"cell_A": [[6.599, 0.0, 0.0], [-3.299, 5.715, 0.0], [0.0, 0.0, 57.6]], "symbols": "Se W Se Se W Se Se W Se Se W Se Se W Se Se W Se Se W Se Se W Se Se W Se Se W Se Se W Se Se W Se Se W Se Se W Se Se W Se Se W Se F Y O O Y F F Y O O Y F F Y O O Y F F Y O O Y F F Y O O Y F F Y O O Y F F Y O O Y F F Y O O Y F F Y O O Y F", "substrate_atoms": 48, "positions_from_the_learned_potential_A": [[1.66, 0.95, 7.06], [0.0, 1.9, 8.73], [1.65, 0.95, 10.39], [-0.0, 1.9, 13.7], [1.65, 0.95, 15.37], [-0.0, 1.9, 17.04], [1.65, 0.95, 20.25], [-0.0, 1.9, 21.91], [1.65, 0.95, 23.58], [0.05, 1.9, 26.91], [1.7, 0.95, 28.57], [0.05, 1.9, 30.23], [0.01, 3.8, 7.06], [-1.65, 4.76, 8.73], [0.0, 3.8, 10.39], [-1.65, 4.76, 13.7], [-0.0, 3.81, 15.37], [-1.65, 4.76, 17.04], [-0.0, 3.81, 20.25], [-1.65, 4.76, 21.91], [-0.0, 3.81, 23.58], [-1.61, 4.75, 26.92], [0.05, 3.8, 28.57], [-1.61, 4.75, 30.22], [4.96, 0.95, 7.06], [3.3, 1.9, 8.73], [4.95, 0.95, 10.39], [3.3, 1.9, 13.7], [4.95, 0.95, 15.37], [3.3, 1.9, 17.04], [4.95, 0.95, 20.25], [3.3, 1.9, 21.91], [4.95, 0.95, 23.58], [3.35, 1.9, 26.9], [4.99, 0.95, 28.56], [3.35, 1.9, 30.22], [3.31, 3.8, 7.06], [1.65, 4.76, 8.73], [3.3, 3.8, 10.39], [1.65, 4.76, 13.7], [3.3, 3.81, 15.37], [1.65, 4.76, 17.04], [3.3, 3.81, 20.25], [1.65, 4.76, 21.91], [3.3, 3.81, 23.58], [1.7, 4.76, 26.91], [3.35, 3.8, 28.57], [1.7, 4.77, 30.21], [3.89, 3.82, 50.54], [4.98, 1.92, 49.49], [-0.51, 3.82, 48.92], [4.98, 1.92, 47.24], [6.08, 0.02, 46.69], [3.88, 3.82, 45.64], [2.78, 1.92, 44.28], [3.88, 3.82, 43.24], [4.98, 1.92, 42.69], [3.88, 3.82, 40.98], [4.98, 1.92, 40.43], [-0.52, 3.82, 39.39], [4.98, 1.92, 38.0], [6.09, 0.02, 36.97], [3.88, 3.83, 36.43], [2.79, 1.91, 34.74], [3.89, 3.82, 34.19], [4.99, 1.92, 33.12], [3.89, 0.01, 50.54], [1.68, 3.82, 49.49], [6.08, 0.01, 48.92], [1.68, 3.82, 47.24], [2.78, 1.92, 46.69], [3.88, 0.01, 45.64], [-0.52, 3.82, 44.28], [3.88, 0.01, 43.24], [1.68, 3.82, 42.69], [3.88, 0.01, 40.98], [1.68, 3.82, 40.43], [6.08, 0.01, 39.39], [1.68, 3.82, 37.99], [2.78, 1.92, 36.98], [3.88, 0.01, 36.43], [-0.52, 3.83, 34.74], [3.87, 0.02, 34.19], [1.68, 3.78, 33.15], [0.59, 1.92, 50.54], [1.68, 0.01, 49.49], [2.79, 1.92, 48.92], [1.68, 0.01, 47.24], [-0.52, 3.82, 46.69], [0.58, 1.92, 45.64], [6.08, 0.01, 44.28], [0.58, 1.92, 43.24], [1.68, 0.01, 42.69], [0.58, 1.92, 40.98], [1.68, 0.01, 40.43], [2.78, 1.92, 39.39], [1.68, 0.01, 38.0], [-0.51, 3.82, 36.99], [0.58, 1.91, 36.4], [6.07, 0.01, 34.72], [0.58, 1.93, 34.17], [1.68, 0.04, 33.15]], "relaxed_positions_A": [[1.66, 0.95, 7.06], [0.0, 1.9, 8.73], [1.65, 0.95, 10.39], [0.0, 1.9, 13.7], [1.65, 0.95, 15.37], [0.0, 1.9, 17.04], [1.65, 0.95, 20.25], [0.0, 1.9, 21.91], [1.65, 0.95, 23.58], [0.04, 1.91, 26.87], [1.69, 0.95, 28.54], [0.05, 1.91, 30.21], [0.01, 3.8, 7.06], [-1.65, 4.76, 8.73], [0.0, 3.8, 10.39], [-1.65, 4.76, 13.7], [0.0, 3.81, 15.37], [-1.65, 4.76, 17.04], [0.0, 3.81, 20.25], [-1.65, 4.76, 21.91], [0.0, 3.81, 23.58], [-1.61, 4.76, 26.87], [0.04, 3.81, 28.54], [-1.61, 4.75, 30.2], [4.96, 0.95, 7.06], [3.3, 1.9, 8.73], [4.95, 0.95, 10.39], [3.3, 1.9, 13.7], [4.95, 0.95, 15.37], [3.3, 1.9, 17.04], [4.95, 0.95, 20.25], [3.3, 1.9, 21.91], [4.95, 0.95, 23.58], [3.33, 1.91, 26.87], [4.99, 0.96, 28.54], [3.33, 1.91, 30.21], [3.31, 3.8, 7.06], [1.65, 4.76, 8.73], [3.3, 3.8, 10.39], [1.65, 4.76, 13.7], [3.3, 3.81, 15.37], [1.65, 4.76, 17.04], [3.3, 3.81, 20.25], [1.65, 4.76, 21.91], [3.3, 3.81, 23.58], [1.69, 4.77, 26.87], [3.33, 3.81, 28.54], [1.69, 4.78, 30.2], [3.88, 3.82, 50.5], [4.98, 1.91, 49.45], [-0.51, 3.82, 48.89], [4.98, 1.92, 47.21], [6.08, 0.01, 46.65], [3.88, 3.82, 45.6], [2.78, 1.92, 44.24], [3.88, 3.82, 43.21], [4.98, 1.92, 42.66], [3.88, 3.82, 40.94], [4.98, 1.92, 40.4], [-0.52, 3.82, 39.36], [4.98, 1.92, 38.0], [6.08, 0.01, 36.96], [3.88, 3.82, 36.41], [2.79, 1.92, 34.73], [3.88, 3.82, 34.17], [4.98, 1.92, 33.12], [3.88, 0.01, 50.5], [1.68, 3.82, 49.45], [6.08, 0.01, 48.89], [1.68, 3.82, 47.21], [2.78, 1.92, 46.65], [3.88, 0.01, 45.6], [-0.52, 3.82, 44.24], [3.88, 0.01, 43.21], [1.68, 3.82, 42.66], [3.88, 0.01, 40.94], [1.68, 3.82, 40.4], [6.08, 0.01, 39.36], [1.68, 3.82, 38.0], [2.78, 1.92, 36.96], [3.88, 0.01, 36.41], [-0.52, 3.82, 34.72], [3.88, 0.02, 34.17], [1.69, 3.79, 33.14], [0.59, 1.92, 50.5], [1.68, 0.01, 49.45], [2.78, 1.92, 48.89], [1.68, 0.01, 47.21], [-0.52, 3.82, 46.65], [0.58, 1.92, 45.6], [6.08, 0.01, 44.24], [0.58, 1.92, 43.21], [1.68, 0.01, 42.66], [0.58, 1.92, 40.94], [1.68, 0.01, 40.4], [2.78, 1.92, 39.36], [1.68, 0.01, 38.0], [-0.52, 3.82, 36.96], [0.58, 1.92, 36.4], [6.08, 0.01, 34.72], [0.58, 1.92, 34.16], [1.69, 0.04, 33.14]], "largest_force_eV_per_A": 0.04}, "run_times": ["structure search with the learned potential PET-MAD and D3 (102 atoms): 135 s on 16 vCPUs (AMD EPYC).", "r²SCAN+rVV10 potentials and edges of a bulk crystal in our DFT code, 2 runs (6 atoms): 6 to 11 s each on 16 vCPUs (AMD EPYC).", "HSE06 band edges of a bulk crystal in our DFT code, 2 runs (6 atoms): 9 to 15 s each on 16 vCPUs (AMD EPYC).", "r²SCAN+rVV10 relaxation of a slab in our DFT code, 3 runs (48 to 102 atoms): 48 to 689 s each on 16 vCPUs (AMD EPYC).", "r²SCAN+rVV10 single point of a slab in our DFT code, 3 runs (48 to 102 atoms): 60 to 137 s each on 16 vCPUs (AMD EPYC, Intel Xeon)."]}